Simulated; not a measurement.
{"formula": "Tl2BeBr4", "space_group": "P2_1/m", "property": "Bader charges", "method": {"name": "r²SCAN+rVV10, with Bader's analysis of the density", "program": "our DFT code", "known_error": "In our tests on over 100 crystals, our DFT code's and VASP's mean charges of an element differed by 0.01 e in the median, and by about 0.3 e at most, in perchlorates, where our DFT code's match a calculation with all the electrons."}, "notes": ["A Bader charge is not an oxidation state: in a salt it's usually smaller, and in an alloy it also counts how the atoms share the space.", "Our own script averages the atoms' charges, and gives any maximum of the density on a bond between two like atoms of a non-metal or metalloid to those atoms.", "The values leave out spin–orbit coupling.", "The remaining notes are on the crystal's structure and ground state.", "Without spin–orbit coupling, the gap in r²SCAN+rVV10 of a halide of Tl or Pb is typically about 10% too narrow.", "With spin–orbit coupling a gap in r²SCAN+rVV10 is usually too narrow, so it needn't be nearer the real one than the gap without."], "values": {"mean_charges_e": {"Tl": 0.71, "Be": 1.68, "Br": -0.78}, "mean_basin_volumes_Å3": {"Tl": 31.1, "Be": 2.1, "Br": 35.9}}, "structure": {"cell": {"a": 6.712, "b": 7.054, "c": 9.334, "beta": 109.79}, "sites": [["Tl", "2e", 0.198, 0.25, 0.0308], ["Tl", "2e", 0.3166, 0.25, 0.5953], ["Be", "2e", 0.8187, 0.25, 0.2253], ["Br", "2e", 0.591, 0.25, 0.3455], ["Br", "2e", 0.6592, 0.25, 0.9749], ["Br", "4f", 0.0247, 0.0027, 0.2901]], "relaxed_in": "r²SCAN+rVV10", "starting_structure": "a guess, made by putting other elements into another crystal's structure, and relaxing or resizing it with learned potentials"}, "ground_state": {"method": "r²SCAN+rVV10", "program": "our DFT code", "energy_above_hull_meV_per_atom": 0, "magnetic_order": "none"}, "notes_on_the_results": {"notes": ["The remaining notes are on the crystal's structure and ground state.", "An estimate puts this formula's other structure higher. It rests on a stored DFT result in our DFT code's r²SCAN, shifted by a fit to the scale of our DFT code's r²SCAN+rVV10. Only the shift depends on a structure that a learned potential relaxed."]}, "run_times": {"this_property": ["Our DFT code, r²SCAN+rVV10 single point with Bader charges (14 atoms, 96 k-points): 9 s on 16 vCPUs (AMD EPYC)."]}}